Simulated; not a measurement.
{"series": "On MnCl₂(10-14), one Mn atom takes one PEt₃ after another", "what_changes": "their number", "about": "These values are gathered from the members' own records, and the series may have further members that aren't given here. A pair of members is compared in the methods that have both. The methods disagree on it if two put it in opposite orders, each by more than any stated margin, and it's otherwise too close to tell if one is within that margin. Signs are counted likewise. A percentage is null where the mean size is within the margin. Agreement between methods doesn't show that they're right.", "quantities": [{"quantity": "the energy to take up the last ligand, in eV", "methods_and_checks": ["A model of a step in thermal atomic layer etching. Materials and reagents are varied systematically, so this pair needn't be a known or workable etch. Each value is the energy of its equation's right side less the left, so a large positive one is a very unfavourable step. What isn't in square brackets is a gas. Each gas is the one written molecule, though some would condense or form dimers, as those of Al and Ga do strongly. Plane-wave PAW DFT, with no zero-point terms. Learned potentials proposed the structures, r²SCAN+rVV10 converged them, and any other method is a single point on those. RPBE has no dispersion term, so can put a state that dispersion binds, as it does a large adsorbed molecule, far too high. This sort of step hasn't been checked against measurements on surfaces. With two or more ligands on the atom, one search alone can miss a far lower form. "], "members": [{"member": "1", "note": "[surface] + PEt₃ → [Mn with 1 PEt₃]. PEt₃ is triethylphosphine.", "r²SCAN+rVV10": -1.45, "HSE06-D3(BJ)": -1.54, "rev-vdW-DF2": -1.34, "RPBE": -0.41, "ωB97M-V": -1.48}, {"member": "2", "note": "[Mn with 1 PEt₃] + PEt₃ → [Mn with 2 PEt₃]. PEt₃ is triethylphosphine. By a learned potential, the surface with 2 PEt₃ on its Mn atom is metastable by about 0.9 eV.", "r²SCAN+rVV10": -0.59, "HSE06-D3(BJ)": -0.66, "rev-vdW-DF2": -0.57, "RPBE": 0.61, "ωB97M-V": -0.61}], "agreement": {"margin": 0.03, "all methods but RPBE": {"on_each_member's_sign": {"agree": 2, "disagree": 0}, "on_each_pair's_order": {"agree": 1, "disagree": 0}}, "all methods": {"on_each_member's_sign": {"agree": 1, "disagree": 1}, "on_each_pair's_order": {"agree": 1, "disagree": 0}}, "HSE06-D3(BJ) against r²SCAN+rVV10": {"on_each_member's_sign": {"agree": 2, "disagree": 0}, "on_each_pair's_order": {"agree": 1, "disagree": 0}, "mean_difference": -0.08, "mean_absolute_difference_as_percent_of_the_mean_size": 7.8, "mean_absolute_difference_in_changes_between_members_as_percent_of_their_mean_size": 2.3}, "rev-vdW-DF2 against r²SCAN+rVV10": {"on_each_member's_sign": {"agree": 2, "disagree": 0}, "on_each_pair's_order": {"agree": 1, "disagree": 0}, "mean_difference": 0.065, "mean_absolute_difference_as_percent_of_the_mean_size": 6.4, "mean_absolute_difference_in_changes_between_members_as_percent_of_their_mean_size": 10.5}, "ωB97M-V against r²SCAN+rVV10": {"on_each_member's_sign": {"agree": 2, "disagree": 0}, "on_each_pair's_order": {"agree": 1, "disagree": 0}, "mean_difference": -0.025, "mean_absolute_difference_as_percent_of_the_mean_size": 2.5, "mean_absolute_difference_in_changes_between_members_as_percent_of_their_mean_size": 1.2}, "RPBE against r²SCAN+rVV10": {"on_each_member's_sign": {"agree": 1, "disagree": 1}, "on_each_pair's_order": {"agree": 1, "disagree": 0}, "mean_difference": 1.12, "mean_absolute_difference_as_percent_of_the_mean_size": 109.8, "mean_absolute_difference_in_changes_between_members_as_percent_of_their_mean_size": 18.6}}}, {"quantity": "the energy for the atom to leave with its ligands, in eV", "methods_and_checks": ["A model of a step in thermal atomic layer etching. Materials and reagents are varied systematically, so this pair needn't be a known or workable etch. Each value is the energy of its equation's right side less the left, so a large positive one is a very unfavourable step. What isn't in square brackets is a gas. Each gas is the one written molecule, though some would condense or form dimers, as those of Al and Ga do strongly. Plane-wave PAW DFT, with no zero-point terms. Learned potentials proposed the structures, r²SCAN+rVV10 converged them, and any other method is a single point on those. RPBE has no dispersion term, so can put a state that dispersion binds, as it does a large adsorbed molecule, far too high. This sort of step hasn't been checked against measurements on surfaces. With two or more ligands on the atom, one search alone can miss a far lower form. "], "members": [{"member": "1", "note": "[Mn with 1 PEt₃] → [vacancy] + MnCl₂(PEt₃).", "r²SCAN+rVV10": 2.99, "HSE06-D3(BJ)": 3.24, "rev-vdW-DF2": 2.49, "RPBE": 0.61, "ωB97M-V": 3.31}, {"member": "2", "note": "[Mn with 2 PEt₃] → [vacancy] + MnCl₂(PEt₃)₂. By a learned potential, the surface with 2 PEt₃ on its Mn atom is metastable by about 0.9 eV.", "r²SCAN+rVV10": 2.36, "HSE06-D3(BJ)": 2.7, "rev-vdW-DF2": 1.94, "RPBE": -0.58, "ωB97M-V": 2.77}], "agreement": {"margin": 0.03, "all methods but RPBE": {"on_each_member's_sign": {"agree": 2, "disagree": 0}, "on_each_pair's_order": {"agree": 1, "disagree": 0}}, "all methods": {"on_each_member's_sign": {"agree": 1, "disagree": 1}, "on_each_pair's_order": {"agree": 1, "disagree": 0}}, "HSE06-D3(BJ) against r²SCAN+rVV10": {"on_each_member's_sign": {"agree": 2, "disagree": 0}, "on_each_pair's_order": {"agree": 1, "disagree": 0}, "mean_difference": 0.295, "mean_absolute_difference_as_percent_of_the_mean_size": 11.0, "mean_absolute_difference_in_changes_between_members_as_percent_of_their_mean_size": 14.3}, "rev-vdW-DF2 against r²SCAN+rVV10": {"on_each_member's_sign": {"agree": 2, "disagree": 0}, "on_each_pair's_order": {"agree": 1, "disagree": 0}, "mean_difference": -0.46, "mean_absolute_difference_as_percent_of_the_mean_size": 17.2, "mean_absolute_difference_in_changes_between_members_as_percent_of_their_mean_size": 12.7}, "ωB97M-V against r²SCAN+rVV10": {"on_each_member's_sign": {"agree": 2, "disagree": 0}, "on_each_pair's_order": {"agree": 1, "disagree": 0}, "mean_difference": 0.365, "mean_absolute_difference_as_percent_of_the_mean_size": 13.6, "mean_absolute_difference_in_changes_between_members_as_percent_of_their_mean_size": 14.3}, "RPBE against r²SCAN+rVV10": {"on_each_member's_sign": {"agree": 1, "disagree": 1}, "on_each_pair's_order": {"agree": 1, "disagree": 0}, "mean_difference": -2.66, "mean_absolute_difference_as_percent_of_the_mean_size": 99.4, "mean_absolute_difference_in_changes_between_members_as_percent_of_their_mean_size": 88.9}}}, {"quantity": "the energy of the whole removal from this site, in eV", "methods_and_checks": ["A model of a step in thermal atomic layer etching. Materials and reagents are varied systematically, so this pair needn't be a known or workable etch. Each value is the energy of its equation's right side less the left, so a large positive one is a very unfavourable step. What isn't in square brackets is a gas. Each gas is the one written molecule, though some would condense or form dimers, as those of Al and Ga do strongly. Plane-wave PAW DFT, with no zero-point terms. Learned potentials proposed the structures, r²SCAN+rVV10 converged them, and any other method is a single point on those. RPBE has no dispersion term, so can put a state that dispersion binds, as it does a large adsorbed molecule, far too high. This sort of step hasn't been checked against measurements on surfaces. With two or more ligands on the atom, one search alone can miss a far lower form. "], "members": [{"member": "1", "note": "[surface] + PEt₃ → [vacancy] + MnCl₂(PEt₃).", "r²SCAN+rVV10": 1.54, "HSE06-D3(BJ)": 1.7, "rev-vdW-DF2": 1.14, "RPBE": 0.2, "ωB97M-V": 1.84}, {"member": "2", "note": "[surface] + 2 PEt₃ → [vacancy] + MnCl₂(PEt₃)₂.", "r²SCAN+rVV10": 0.32, "HSE06-D3(BJ)": 0.49, "rev-vdW-DF2": 0.03, "RPBE": -0.38, "ωB97M-V": 0.68}], "agreement": {"margin": 0.03, "all methods but RPBE": {"on_each_member's_sign": {"agree": 1, "disagree": 0, "too_close_to_tell": 1}, "on_each_pair's_order": {"agree": 1, "disagree": 0}}, "all methods": {"on_each_member's_sign": {"agree": 1, "disagree": 1}, "on_each_pair's_order": {"agree": 1, "disagree": 0}}, "HSE06-D3(BJ) against r²SCAN+rVV10": {"on_each_member's_sign": {"agree": 2, "disagree": 0}, "on_each_pair's_order": {"agree": 1, "disagree": 0}, "mean_difference": 0.165, "mean_absolute_difference_as_percent_of_the_mean_size": 17.7, "mean_absolute_difference_in_changes_between_members_as_percent_of_their_mean_size": 0.8}, "rev-vdW-DF2 against r²SCAN+rVV10": {"on_each_member's_sign": {"agree": 1, "disagree": 0, "too_close_to_tell": 1}, "on_each_pair's_order": {"agree": 1, "disagree": 0}, "mean_difference": -0.345, "mean_absolute_difference_as_percent_of_the_mean_size": 37.1, "mean_absolute_difference_in_changes_between_members_as_percent_of_their_mean_size": 9.0}, "ωB97M-V against r²SCAN+rVV10": {"on_each_member's_sign": {"agree": 2, "disagree": 0}, "on_each_pair's_order": {"agree": 1, "disagree": 0}, "mean_difference": 0.33, "mean_absolute_difference_as_percent_of_the_mean_size": 35.5, "mean_absolute_difference_in_changes_between_members_as_percent_of_their_mean_size": 4.9}, "RPBE against r²SCAN+rVV10": {"on_each_member's_sign": {"agree": 1, "disagree": 1}, "on_each_pair's_order": {"agree": 1, "disagree": 0}, "mean_difference": -1.02, "mean_absolute_difference_as_percent_of_the_mean_size": 109.7, "mean_absolute_difference_in_changes_between_members_as_percent_of_their_mean_size": 52.5}}}, {"quantity": "the energy of the whole removal from the bulk crystal, in eV", "methods_and_checks": ["A model of a step in thermal atomic layer etching. Materials and reagents are varied systematically, so this pair needn't be a known or workable etch. Each value is the energy of its equation's right side less the left, so a large positive one is a very unfavourable step. What isn't in square brackets is a gas. Each gas is the one written molecule, though some would condense or form dimers, as those of Al and Ga do strongly. Plane-wave PAW DFT, with no zero-point terms. Learned potentials proposed the structures, r²SCAN+rVV10 converged them, and any other method is a single point on those. RPBE has no dispersion term, so can put a state that dispersion binds, as it does a large adsorbed molecule, far too high. This sort of step hasn't been checked against measurements on surfaces. With two or more ligands on the atom, one search alone can miss a far lower form. "], "members": [{"member": "1", "note": "[Mn's share of the crystal] + PEt₃ → MnCl₂(PEt₃).", "r²SCAN+rVV10": 1.02, "HSE06-D3(BJ)": 1.1, "rev-vdW-DF2": 0.73, "RPBE": -0.01, "ωB97M-V": 1.22}, {"member": "2", "note": "[Mn's share of the crystal] + 2 PEt₃ → MnCl₂(PEt₃)₂.", "r²SCAN+rVV10": -0.2, "HSE06-D3(BJ)": -0.11, "rev-vdW-DF2": -0.38, "RPBE": -0.58, "ωB97M-V": 0.06}], "agreement": {"margin": 0.03, "all methods but RPBE": {"on_each_member's_sign": {"agree": 1, "disagree": 1}, "on_each_pair's_order": {"agree": 1, "disagree": 0}}, "all methods": {"on_each_member's_sign": {"agree": 0, "disagree": 1, "too_close_to_tell": 1}, "on_each_pair's_order": {"agree": 1, "disagree": 0}}, "HSE06-D3(BJ) against r²SCAN+rVV10": {"on_each_member's_sign": {"agree": 2, "disagree": 0}, "on_each_pair's_order": {"agree": 1, "disagree": 0}, "mean_difference": 0.085, "mean_absolute_difference_as_percent_of_the_mean_size": 13.9, "mean_absolute_difference_in_changes_between_members_as_percent_of_their_mean_size": 0.8}, "rev-vdW-DF2 against r²SCAN+rVV10": {"on_each_member's_sign": {"agree": 2, "disagree": 0}, "on_each_pair's_order": {"agree": 1, "disagree": 0}, "mean_difference": -0.235, "mean_absolute_difference_as_percent_of_the_mean_size": 38.5, "mean_absolute_difference_in_changes_between_members_as_percent_of_their_mean_size": 9.0}, "ωB97M-V against r²SCAN+rVV10": {"on_each_member's_sign": {"agree": 1, "disagree": 1}, "on_each_pair's_order": {"agree": 1, "disagree": 0}, "mean_difference": 0.23, "mean_absolute_difference_as_percent_of_the_mean_size": 37.7, "mean_absolute_difference_in_changes_between_members_as_percent_of_their_mean_size": 4.9}, "RPBE against r²SCAN+rVV10": {"on_each_member's_sign": {"agree": 1, "disagree": 0, "too_close_to_tell": 1}, "on_each_pair's_order": {"agree": 1, "disagree": 0}, "mean_difference": -0.705, "mean_absolute_difference_as_percent_of_the_mean_size": 115.6, "mean_absolute_difference_in_changes_between_members_as_percent_of_their_mean_size": 53.3}}}]}